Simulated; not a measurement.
{"formula": "RaSr3F8", "space_group": "Pm-3m", "property": "elastic stiffness", "method": {"name": "r²SCAN, from the stresses under strains of about 1% with the atoms relaxed, at 0 K", "program": "dft", "known_error": "In our tests of r²SCAN on semiconductors and insulators without moments, the bulk modulus was typically 6% from the measured one (167 crystals), and the shear modulus 4%, mostly too high (57)."}, "notes": ["The constants are the independent ones, in Voigt's notation.", "The first three moduli are a polycrystal's, as Hill's means of Reuss's and Voigt's bounds, and they give the sound speeds and the Debye temperature. The hydrostatic bulk modulus is a single crystal's, in the limit of zero pressure. The minimum conductivity is Cahill's estimate of what vibrations alone would carry in the same solid fully disordered, at high temperature, and isn't the crystal's.", "An elastically stable crystal can still have unstable vibrations.", "The values leave out spin–orbit coupling.", "The remaining notes are on the crystal's structure and ground state.", "Nearly all the compounds of Ra from which the hull is built are copies of like elements' compounds, so a missing competing phase is likelier than usual.", "The gap of a halide in r²SCAN is typically 25 to 35% too narrow, by our tests.", "With spin–orbit coupling a gap in r²SCAN is usually too narrow, so it needn't be nearer the real one than the gap without."], "values": {"bulk_modulus_GPa": 68.0, "shear_modulus_GPa": 30.8, "young_modulus_GPa": 80.2, "poisson_ratio": 0.3, "elastically_stable": true, "elastic_constants_GPa": {"C11": 113, "C12": 45.8, "C44": 29.1}, "density_g_per_cm3": 5.06, "hydrostatic_bulk_modulus_GPa": 68.0, "bulk_modulus_bounds_GPa": [68.0, 68.0], "shear_modulus_bounds_GPa": [30.7, 30.8], "universal_anisotropy_index": 0.02, "bulk_over_shear_modulus": 2.21, "young_moduli_along_x_y_z_GPa": [86.0, 86.0, 86.0], "linear_compressibilities_along_x_y_z_per_TPa": [4.9, 4.9, 4.9], "longitudinal_sound_speed_km_per_s": 4.64, "transverse_sound_speed_km_per_s": 2.47, "mean_sound_speed_km_per_s": 2.75, "debye_temperature_K": 316, "minimum_lattice_thermal_conductivity_W_per_m_K": 0.79}, "structure": {"cell": {"a": 5.947}, "sites": [["Ra", "1a", 0, 0, 0], ["Sr", "3c", 0, 0.5, 0.5], ["F", "8g", 0.2607, 0.2607, 0.2607]], "relaxed_in": "r²SCAN", "starting_structure": "a guess, made by putting other elements into another crystal's structure, with its cell estimated from like compounds, by learned potentials and a fit to DFT's volumes"}, "ground_state": {"method": "r²SCAN", "program": "dft", "energy_above_hull_meV_per_atom": 29, "magnetic_order": "none"}, "run_times": {"this_property": ["r²SCAN relaxation in a fixed cell for the elastic constants, 2 runs (12 atoms, 5×5×5 k-mesh): 14 s (5 steps) and 14 s (4 steps) on 16 vCPUs (AMD EPYC)."]}}